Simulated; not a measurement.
{"film": "amorphous In–Ga–Mg oxide (In:Ga:Mg = 1:1:1)", "defect": "an oxygen vacancy", "series": "Oxygen vacancies in amorphous In–Ga–Mg oxide (In:Ga:Mg = 1:1:1), from site to site", "method": "Plane-wave PAW DFT in our DFT code, at the one k-point (¼, ¼, ¼) and at the film's own fixed lattice. r²SCAN found the structures, with the middle of a smooth cutoff at 330 eV in the searches and then at 540 eV. HSE06, DD-PBE0 and HISS are single points at those structures, at 510 eV. DD-PBE0 has 1/ε∞ = 0.3 of exact exchange, by the film's calculated ε∞, and HISS is a double range-separated hybrid. An even number of electrons was relaxed without spin, and then tested for a lower magnetic state in r²SCAN, but in the hybrids only at saddles with a narrow gap. \"HSE06, relaxed\" is no single point, but has each structure converged again in HSE06. At each charge DFT relaxed starting structures about the site, and for a full shell that stayed there a learned potential proposed more. The lowest form at the site was taken, which needn't be the lowest in the cell. Where hops were searched, it then settled, step by step, into any lower minimum that it reaches with its electrons kept, either over less than 0.2 eV or, if that minimum is no hop away, by a way no higher than its lowest hop. Values are for the settled form unless they say otherwise. A vacancy lies at that O site of the perfect film which is left over when all O are matched to those by the least movement, so it can move while trapped electrons stay on some of the same metals. An ionised one often settles at another site, and its main level then includes that move. Annealing, which wasn't done, would let an ionised one find lower sites and the glass close up further about it, and so raise its levels. Where no other start held two electrons, some moved metals or an O by 1 to 3 Å to make room for them, and how fast such a form arises is unknown. A hop moves an O or H by over 1.5 Å to another site, or changes what an H is bonded to. It keeps any trapped electrons at every minimum and saddle on its way, and in r²SCAN has a barrier back of at least 0.15 eV. Its barrier is r²SCAN's highest saddle over the start, with no zero-point energy or correction for images. Where it has several, those within 0.1 eV of that one were tested too, and some lower ones, as where its prefactor is large. Its rate adds the waiting time over any of them that lengthens the wait by a quarter or more in some method. An untested one may still be the slowest. A rate is along that one way, and counts no time in any minimum but the start. A hop's end may fall further. A single hop may be undone, so these aren't the activation energies of diffusion. Climbing-image nudged elastic bands (NEBs) ran towards the likeliest neighbouring minima. A saddle was sought at each hump, and any that converged was relaxed down both sides, until saddles, or NEBs with no hump, joined the two ends, or a few rounds had run. The lowest hops found are given, with each sort of end in turn. Rates are from harmonic transition-state theory with quantum modes and no thermal expansion, times Skodje and Truhlar's tunnelling factor for a parabolic barrier. A prefactor is one saddle's rate divided by exp(−barrier/kT), so it includes the zero-point energy, which the barrier leaves out. Every method's rate has r²SCAN's prefactor, in which any other mode within 15 cm⁻¹ of zero counts as 15. The modes are the whole cell's, at the lower cutoff. Structures and charges are r²SCAN's. A metal counts as bonded to O and to H within 2.65 and 2.45 Å for In, 2.35 and 2.2 Å for Ga and 2.65 and 2.45 Å for Mg. A bond to O is broken or made if it passes that by 0.15 Å on both sides. Coordinates are in Å from the O, the vacant site, the H or the middle of two H.", "film's_making": "The film is modelled by 6 cubic and periodic cells of 154 atoms, with no surface and no hydrogen of their own. They're fully oxidised (In at +3, Ga at +3, Mg at +2), so no cation dopes them, and they have no carriers. A learned potential cooled each from a melt, at 30 K/ps from 1,900 to 700 K, at no pressure. Its cations began mixed at random, and cells so small can't show whether they would separate. r²SCAN relaxed the cells to zero pressure, though a cube keeps a shear stress, mostly of 1 to 2 GPa, and aged them: it put a vacancy (neutral, and +2) or a proton at each O, or a hydride beside each metal atom, relaxed, undid that and relaxed again, and kept forms that were over 0.04 eV lower with no O–O or metal–metal bond. A wider search can still find lower ones. A sputtered or ALD film isn't made so, and its structure may differ.", "known_errors": "A random sample of defects was repeated, across some tens of amorphous oxides of In or Sn with various other cations. At the same structures, 55 r²SCAN barriers differed in VASP by 0.04 eV (root mean square; 5% of their mean). Against the RPA at the same structures, 227 barriers differed by 14% of their mean in r²SCAN, 8% in HSE06, 7% in DD-PBE0 and 18% in HISS (root mean squares). On average r²SCAN's were 7% lower, and HISS's 7% higher. The following tests are of the same methods in amorphous In–Ga–Zn oxides, and not in this film. At 34 sites r²SCAN's search was repeated with twice the effort and another seed. Of their 50 lowest barriers, 37 stayed within 0.05 eV. The rest moved by a median of 24%, and three several-fold, mostly as the defect began in another form. At the full cutoff and with opposite finite differences, 12 hops' r²SCAN prefactors moved by 0.08 of a decade (root mean square; 20%), but the harmonic approximation itself wasn't tested. Converged again in cells eight times as large, in r²SCAN at the lower cutoff, 61 barriers moved by 0.10 eV (root mean square; 12% of their mean), and most where the defect rearranges the film widely. Nine more had saddles whose filled level lay over r²SCAN's conduction edge or within 0.3 eV of it, and at least four of those ionised. Even with their electrons kept at the defect, the nine fell by 25% on average (17% in HSE06 at those structures), and two by over 75%. ", "lab_check": "Nothing that this method gives for defects in this film has been checked against measurements. Against six measured amorphous oxides with Sn or Mg, HSE06's gaps were on average 31% too narrow, and HISS's and DD-PBE0's 12 and 15% off (root mean squares). What follows is of the same method in oxides of In, Ga and Zn alone. We found no measured barrier or rate that is known to be this defect's, so these values are unchecked. Models of films' anneals and transistors' drift that were built on like calculations have missed their tests against measurements.", "cell": {"atoms": "In22 Ga22 Mg22 O88", "side_Å": 12.46, "film's_density_g/cm³": 5.2}, "site": "cell 4, site 93 (In3Mg), an O that was chosen at random, apart from its cell's others", "charges": [{"charge": "+2", "start": {"vacant_O_site_in_the_perfect_film,_which_isn't_the_chosen_one": {"its_metals_(and_how_many_O_each_has)": "Mg at 2.00 Å (5 O), In at 2.04 Å (5 O), In at 2.06 Å (5 O)", "Bader_charge_e": -1.35, "electron's_potential_energy_over_the_mean_at_O_eV": 0.85}}, "search": "17 relaxations at neighbouring places, 30 NEBs and 31 saddles", "hops": [{"hop": "the vacancy moves", "saddles_on_the_way": 2, "film's_change": {"furthest_move": "O by 2.37 Å", "move_over_0.5_Å": "7 O, 1 Ga, 2 Mg and 1 In", "bonds_broken": "4 In–O, 1 Ga–O and 5 Mg–O", "bonds_made": "3 In–O, 1 Ga–O and 5 Mg–O"}, "saddle": {"its_unstable_mode_moves_most": "O", "moving_O's_metals": "In at 2.03 Å (4 O), In at 2.13 Å (5 O)", "atoms_within_3.5_Å_of_the_moving_O_xyz": "O 0.00 0.00 0.00; In 1.94 -0.37 -0.48; In -1.37 -1.20 -1.11; O -1.52 0.64 -2.36; In -0.78 -0.06 2.77; In 0.50 2.79 0.57; O 0.59 1.81 2.41; O 1.09 -0.86 2.85; Mg 0.34 0.35 -3.14; O 0.01 -1.61 -2.76; O -1.32 -2.92 0.42; O 3.11 0.96 0.55; O -1.70 2.91 0.35; O 2.27 -0.18 -2.55; O -2.63 0.57 2.15", "imaginary_wavenumber_cm⁻¹": 49}, "end": {"metals_about_the_emptied_site": "In2Ga"}, "end_over_the_start_eV": {"r²SCAN": 0.19, "HSE06": 0.28, "DD-PBE0": 0.33, "HISS": 0.41, "HSE06, relaxed": 0.28}, "barrier_eV": {"r²SCAN": 0.42, "HSE06": 0.49, "DD-PBE0": 0.52, "HISS": 0.54, "HSE06, relaxed": 0.47}, "barrier's_range_across_methods": {"eV": 0.11, "percent_of_their_mean": 23}, "repeats": [{"method": "Exact exchange with RPA correlation in our DFT code, on r²SCAN's orbitals, with a screening cutoff of 200 eV and at the same k-point and structures. The program warns of so coarse a mesh, but in one InGaZnO₄ cell a 2×2×2 one moved a level and two barriers by under 0.01 eV (about 1% of a barrier).", "barrier_eV": 0.47}], "zero-point_change_eV": -0.04, "rates": {"100 °C": {"prefactor_THz": 39.0, "log10_of_the_rate_per_second": {"r²SCAN": 7.9, "HSE06": 7.0, "DD-PBE0": 6.6, "HISS": 6.4, "HSE06, relaxed": 7.3}, "range_in_decades": 1.5}, "250 °C": {"prefactor_THz": 33.0, "log10_of_the_rate_per_second": {"r²SCAN": 9.4, "HSE06": 8.8, "DD-PBE0": 8.5, "HISS": 8.4, "HSE06, relaxed": 9.0}, "range_in_decades": 1.1}, "400 °C": {"prefactor_THz": 30.0, "log10_of_the_rate_per_second": {"r²SCAN": 10.3, "HSE06": 9.8, "DD-PBE0": 9.6, "HISS": 9.5, "HSE06, relaxed": 10.0}, "range_in_decades": 0.8}}}, {"hop": "the vacancy moves", "saddles_on_the_way": 2, "film's_change": {"furthest_move": "O by 2.45 Å", "move_over_0.5_Å": "5 O", "bonds_broken": "6 In–O and 1 Mg–O", "bonds_made": "4 In–O and 2 Mg–O"}, "saddle": {"its_unstable_mode_moves_most": "O", "moving_O's_metals": "In at 2.09 Å (5 O), In at 2.10 Å (5 O), In at 2.49 Å (5 O), In at 2.64 Å (4 O)", "atoms_within_3.5_Å_of_the_moving_O_xyz": "O 0.00 0.00 0.00; In 0.57 -0.23 -2.00; In 0.25 1.74 1.15; In -2.47 0.21 0.25; In 1.28 -1.98 1.18; O -1.60 0.86 2.01; O -0.64 -2.54 0.85; O 0.27 1.67 -2.69; O 1.49 2.79 -0.41; O 2.68 -1.96 -0.40; O -1.26 -1.21 -2.90", "imaginary_wavenumber_cm⁻¹": 119}, "end": {"metals_about_the_emptied_site": "In3Mg"}, "end_over_the_start_eV": {"r²SCAN": 0.62, "HSE06": 0.72, "DD-PBE0": 0.78, "HISS": 0.88, "HSE06, relaxed": 0.71}, "barrier_eV": {"r²SCAN": 0.89, "HSE06": 1.02, "DD-PBE0": 1.1, "HISS": 1.21, "HSE06, relaxed": 1.01}, "barrier's_range_across_methods": {"eV": 0.33, "percent_of_their_mean": 31}, "zero-point_change_eV": -0.08, "rates": {"100 °C": {"prefactor_THz": 570.0, "log10_of_the_rate_per_second": {"r²SCAN": 2.8, "HSE06": 0.9, "DD-PBE0": -0.1, "HISS": -1.6, "HSE06, relaxed": 1.1}, "range_in_decades": 4.4}, "250 °C": {"prefactor_THz": 430.0, "log10_of_the_rate_per_second": {"r²SCAN": 6.1, "HSE06": 4.8, "DD-PBE0": 4.1, "HISS": 3.0, "HSE06, relaxed": 4.9}, "range_in_decades": 3.1}, "400 °C": {"prefactor_THz": 380.0, "log10_of_the_rate_per_second": {"r²SCAN": 7.9, "HSE06": 6.9, "DD-PBE0": 6.4, "HISS": 5.5, "HSE06, relaxed": 7.0}, "range_in_decades": 2.4}}}, {"hop": "the vacancy moves", "saddles_on_the_way": 2, "film's_change": {"furthest_move": "O by 2.74 Å", "move_over_0.5_Å": "6 O and 1 Mg", "bonds_broken": "7 In–O and 2 Ga–O", "bonds_made": "5 In–O"}, "saddle": {"its_unstable_mode_moves_most": "O", "moving_O's_metals": "Mg at 2.00 Å (4 O), In at 2.07 Å (5 O), In at 2.30 Å (6 O)", "atoms_within_3.5_Å_of_the_moving_O_xyz": "O 0.00 0.00 0.00; Mg 1.32 1.50 0.05; In -0.77 -0.85 1.71; In -1.38 1.19 -1.40; Ga -0.20 -1.91 -1.42; O -0.87 -0.57 -2.45; O 0.81 2.02 -1.74; O -0.86 -2.64 0.21; O 2.98 0.38 0.43; In 2.65 -1.60 -0.09; O 1.27 2.14 1.91; O -2.77 -0.96 1.26; O 0.80 -0.50 3.08; O 1.54 -2.43 -1.60; O -2.66 2.18 -0.02", "imaginary_wavenumber_cm⁻¹": 81}, "end": {"metals_about_the_emptied_site": "In2GaMg"}, "end_over_the_start_eV": {"r²SCAN": 0.68, "HSE06": 0.76, "DD-PBE0": 0.81, "HISS": 0.88}, "barrier_eV": {"r²SCAN": 1.01, "HSE06": 1.11, "DD-PBE0": 1.17, "HISS": 1.28, "HSE06, relaxed": 1.11}, "barrier's_range_across_methods": {"eV": 0.27, "percent_of_their_mean": 24}, "zero-point_change_eV": -0.08, "rates": {"100 °C": {"prefactor_THz": 190.0, "log10_of_the_rate_per_second": {"r²SCAN": 0.6, "HSE06": -0.7, "DD-PBE0": -1.6, "HISS": -3.0, "HSE06, relaxed": -0.7}, "range_in_decades": 3.6}, "250 °C": {"prefactor_THz": 150.0, "log10_of_the_rate_per_second": {"r²SCAN": 4.4, "HSE06": 3.5, "DD-PBE0": 2.9, "HISS": 1.8, "HSE06, relaxed": 3.5}, "range_in_decades": 2.6}, "400 °C": {"prefactor_THz": 130.0, "log10_of_the_rate_per_second": {"r²SCAN": 6.6, "HSE06": 5.8, "DD-PBE0": 5.3, "HISS": 4.5, "HSE06, relaxed": 5.8}, "range_in_decades": 2.0}}, "notes": ["At the end, relaxing in HSE06 led to another structure, with a move of 0.8 Å, so that has no value."]}]}, {"charge": "0", "start": {"vacant_O_site_in_the_perfect_film": {"its_metals_(and_how_many_O_each_has)": "Mg at 2.12 Å (5 O), In at 2.12 Å (5 O), In at 2.15 Å (5 O), In at 2.17 Å (6 O)", "Bader_charge_e": -1.33, "electron's_potential_energy_over_the_mean_at_O_eV": 0.12}, "trapped_electrons": {"of_the_highest_filled_level": "In with 3 O has 26% (and gains 0.81 e), In with 5 O has 10% (and gains 0.27 e)", "closest_of_those_metals": "In–In at 3.03 Å, against 3.81 in the perfect film"}}, "search": "12 relaxations at neighbouring places, 14 NEBs and 14 saddles", "ionising": "It can give electrons to the conduction band. In r²SCAN the lowest such way found has its top 0.53 eV over the start. That is only an upper bound, and has no rate, since the band lies well over its true edge at this k-point. That way is lower than any hop that was found at this charge, so in r²SCAN it would probably ionise first.", "hops": [{"hop": "the O about it rearrange, while its electrons stay on the same metal", "saddles_on_the_way": 1, "film's_change": {"furthest_move": "O by 2.41 Å", "move_over_0.5_Å": "3 O, 2 Mg, 1 In and 1 Ga", "bonds_broken": "2 In–O, 2 Ga–O and 2 Mg–O", "bonds_made": "3 In–O and 1 Mg–O"}, "saddle": {"its_unstable_mode_moves_most": "O", "moving_O's_metals": "Mg at 1.94 Å (4 O), In at 2.05 Å (6 O), In at 2.08 Å (3 O)", "atoms_within_3.5_Å_of_the_moving_O_xyz": "O 0.00 0.00 0.00; Mg 1.76 0.76 -0.29; In -1.04 0.33 -1.74; In -0.67 -0.75 1.82; O 1.45 1.11 -2.14; O 2.05 1.38 1.54; In -1.43 2.25 1.17; O -2.43 1.62 -0.63; O -2.25 -1.89 0.79; O -0.36 -1.52 -2.64; O -0.04 3.28 -0.34; O 1.37 -1.24 2.73; O 3.36 -0.57 -0.03", "imaginary_wavenumber_cm⁻¹": 110}, "end": {"trapped_electrons": {"of_the_highest_filled_level": "In with 3 O has 31% (and gains 0.82 e)"}, "metals_about_the_emptied_site": "In2GaMg"}, "end_over_the_start_eV": {"r²SCAN": 0.72, "HSE06": 0.82, "DD-PBE0": 0.91, "HISS": 1.05, "HSE06, relaxed": 0.78}, "barrier_eV": {"r²SCAN": 1.0, "HSE06": 1.1, "DD-PBE0": 1.21, "HISS": 1.3, "HSE06, relaxed": 1.07}, "barrier's_range_across_methods": {"eV": 0.3, "percent_of_their_mean": 26}, "repeats": [{"method": "Exact exchange with RPA correlation in our DFT code, on r²SCAN's orbitals, with a screening cutoff of 200 eV and at the same k-point and structures. The program warns of so coarse a mesh, but in one InGaZnO₄ cell a 2×2×2 one moved a level and two barriers by under 0.01 eV (about 1% of a barrier).", "barrier_eV": 1.28}], "zero-point_change_eV": -0.04, "rates": {"100 °C": {"prefactor_THz": 200.0, "log10_of_the_rate_per_second": {"HSE06": -0.6, "DD-PBE0": -2.0, "HISS": -3.2, "HSE06, relaxed": -0.2}, "range_in_decades": 3.0}, "250 °C": {"prefactor_THz": 190.0, "log10_of_the_rate_per_second": {"HSE06": 3.7, "DD-PBE0": 2.7, "HISS": 1.8, "HSE06, relaxed": 3.9}, "range_in_decades": 2.2}, "400 °C": {"prefactor_THz": 190.0, "log10_of_the_rate_per_second": {"HSE06": 6.0, "DD-PBE0": 5.3, "HISS": 4.6, "HSE06, relaxed": 6.2}, "range_in_decades": 1.7}}, "notes": ["At the saddle, in r²SCAN, the highest filled level lies over the conduction edge or within 0.3 eV of it, so in a larger cell the band may take its electrons.", "At the end, in r²SCAN, the highest filled level lies over the conduction edge or within 0.3 eV of it, so in a larger cell the band may take its electrons."]}]}], "note_on_the_runs": "A run of rough relaxations has up to four, with the time of all and the steps of the longest.", "run_times": ["rough r²SCAN relaxations of a search, in our DFT code, 9 runs (153 atoms): 278 to 722 s each on 4 vCPUs (AMD EPYC, Intel Xeon).", "rough r²SCAN bands, with their saddles and descents, in our DFT code, 44 runs (153 atoms): 114 to 3,602 s each on 4 vCPUs (AMD EPYC, Intel Xeon).", "r²SCAN saddle search and single point, in our DFT code, 5 runs (153 atoms): 209 to 824 s each on 8 vCPUs (AMD EPYC, Intel Xeon).", "single points in HSE06, DD-PBE0, HISS, with the search for lower states, in our DFT code, 7 runs (153 atoms): 531 to 1,248 s each on 16 vCPUs (AMD EPYC, Intel Xeon).", "HSE06 saddle search and single point, in our DFT code, 4 runs (153 atoms): 533 to 1,851 s each on 16 vCPUs (AMD EPYC, Intel Xeon).", "r²SCAN relaxation and single point, in our DFT code, 4 runs (153 atoms): 158 to 336 s each on 8 vCPUs (AMD EPYC, Intel Xeon).", "HSE06 relaxation and single point, in our DFT code, 4 runs (153 atoms): 346 to 533 s each on 16 vCPUs (AMD EPYC).", "the whole cell's rough r²SCAN force constants, by finite differences, in our DFT code, 7 runs (153 atoms): 143 to 174 s each on one H100.", "single point with r²SCAN, then the RPA, in our DFT code, 4 runs (153 atoms): 75 to 87 s each on one H100.", "single points in HSE06, DD-PBE0, HISS, with the search for lower states, in our DFT code (153 atoms): 1,648 s on 32 vCPUs (AMD EPYC).", "single points in r²SCAN, HSE06, DD-PBE0, HISS, with the search for lower states, in our DFT code, 2 runs (153 atoms): 36 to 41 s each on one H100."]}